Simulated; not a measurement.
{"property": "segregation of a dopant, solute or vacancy to a planar fault", "host": "SiC", "host_structure": "zinc-blende", "fault": "intrinsic stacking fault on (1 1 1)", "guest": "P on a site of Si, at a charge of +1", "series": ["Guests on sites of Si at the intrinsic stacking fault on (1 1 1) in zinc-blende SiC"], "definition": "A segregation energy is that of the cell with the guest at a site, less that with it at the reference, 12.9 Å from the fault's middle. A negative one means that the fault binds the guest. The cell has a uniform background of opposite charge, and no free carriers. The record is for this charge alone, which needn't be the stable one. The fault is polar: in r²SCAN an electron's potential energy steps by +0.244 eV across it, as the height rises towards the cation face. So a positive guest lies 0.244 eV higher anywhere below the fault, until free carriers screen the step. Its energies are shifted to count from the crystal on the other side, with the repeated cell's own field taken out. Every method takes r²SCAN's step, so they agree more than they otherwise would. ", "method": "r²SCAN in VASP 6.6.1, with plane waves and PAW, in a fixed periodic cell of 264 sites, in which the faults lie 28 Å apart and the guest 10.7 Å from its images. The learned potential PET-MAD, which knows no charge, relaxed 24 starts, with the guest or its neighbours pushed off each site. r²SCAN relaxed every atom, from each ideal site, shaken and without symmetry. It took the PAW files C, Si and P, and our own optimiser moved the atoms. Any Bader charges are critic2's, on VASP's grid, and any moments are within the PAW spheres. The plane waves had a cutoff of 500 eV, with Gaussian smearing of 0.01 eV, and energies are taken to zero width. The k-mesh was 2×2×1, shifted off Γ. Each final structure was run with and without spin, unless it had closed shells and a gap of over 0.4 eV, and the lower state kept. HSE06 and PBEsol repeated the main sites as single points on r²SCAN's structures, at 500 and 500 eV. The structures were scaled by 1.001 for PBEsol, which brings the pure host to that functional's own volume. HSE06 began from r²SCAN's spin, at the one k-point (¼, ¼, ¼) and with a coarser grid for the orbitals, and its energies add r²SCAN's change from those to its own mesh and grid. There is no spin–orbit coupling, and no vibration or temperature. Neighbours are listed out to 2.30 Å, or to 1.22 times the nearest one's distance if that is more. The clean fault's and the perfect crystal's values are from smaller cells, with their own meshes and cutoffs. VASP's warning BRMIX is harmless where it comes from starting a charged cell with neutral atoms' densities.", "known_errors": "No segregation energy has been checked against a measurement. Wider or longer cells moved ten guests' energies by 0.003 eV (3%) on average, and at most by 0.019. A search with about three times the starts, and harder shakes, changed one of 32 cases drawn at random by over 0.01 eV: an interstitial H, by 0.08. None of those guests had a lone pair. Any checks and tests that are quoted were made in another program, our DFT code, on like cells. On 33 cases in semiconductors, the two programs' segregation energies differed on average by 0.005 eV (2%) in r²SCAN and 0.004 (2%) in HSE06, and at most by 0.04 of 1.5 eV.", "segregation_energy_on_the_site_nearest_the_fault's_middle_eV": {"r2SCAN": 0.16, "HSE06": 0.163, "PBEsol": 0.161}, "agreement": "The methods agree on the sign. They span 0.003, or 2% of their mean size.", "lowest_site_near_the_fault": {"height_ang": 2.83, "segregation_energy_eV": {"r2SCAN": 0.023, "HSE06": 0.02, "PBEsol": 0.024}}, "sites": [{"height_ang": 0.32, "segregation_energy_eV": {"r2SCAN": 0.16, "HSE06": 0.163, "PBEsol": 0.161}, "r2SCAN": {"without_the_guest": {"stacking": "hexagonal", "neighbours_ang": "3 C at 1.886, 1 C at 1.891"}, "neighbours_ang": "3 C at 1.820, 1 C at 1.826", "move_off_the_site_ang": 0.0, "bader_charge_e": 2.1, "gap_on_a_mesh_that_misses_the_band_edges_eV": 2.17}}, {"height_ang": -2.21, "segregation_energy_eV": {"r2SCAN": 0.261, "HSE06": 0.267, "PBEsol": 0.261}, "r2SCAN": {"without_the_guest": {"stacking": "hexagonal", "neighbours_ang": "4 C at 1.888"}, "neighbours_ang": "3 C at 1.821, 1 C at 1.827", "move_off_the_site_ang": 0.0, "bader_charge_e": 2.0, "gap_on_a_mesh_that_misses_the_band_edges_eV": 2.07}}, {"height_ang": 2.83, "segregation_energy_eV": {"r2SCAN": 0.023, "HSE06": 0.02, "PBEsol": 0.024}, "r2SCAN": {"without_the_guest": {"stacking": "cubic", "neighbours_ang": "4 C at 1.885"}, "neighbours_ang": "4 C at 1.819", "move_off_the_site_ang": 0.0, "bader_charge_e": 2.1, "gap_on_a_mesh_that_misses_the_band_edges_eV": 2.19}}, {"height_ang": -4.73, "segregation_energy_eV": {"r2SCAN": 0.247}, "r2SCAN": {"without_the_guest": {"stacking": "cubic", "neighbours_ang": "4 C at 1.885"}, "neighbours_ang": "4 C at 1.820", "move_off_the_site_ang": 0.0, "bader_charge_e": 2.1, "gap_on_a_mesh_that_misses_the_band_edges_eV": 1.95}}, {"height_ang": -12.27, "segregation_energy_eV": {"r2SCAN": 0.244}, "r2SCAN": {"without_the_guest": {"stacking": "cubic", "neighbours_ang": "4 C at 1.885"}, "neighbours_ang": "4 C at 1.820", "move_off_the_site_ang": 0.0, "bader_charge_e": 2.1, "gap_on_a_mesh_that_misses_the_band_edges_eV": 1.84}}, {"height_ang": 12.89, "role": "the reference", "stands_at_eV": 0.0, "r2SCAN": {"without_the_guest": {"stacking": "cubic", "neighbours_ang": "4 C at 1.885"}, "neighbours_ang": "4 C at 1.820", "move_off_the_site_ang": 0.0, "bader_charge_e": 2.1, "gap_on_a_mesh_that_misses_the_band_edges_eV": 1.88}}], "clean_fault_r2SCAN": {"energy_mJ_per_m2": 17.3, "expansion_along_the_normal_ang": 0.017, "volume_for_each_site_ang3": 10.32}, "perfect_crystal_r2SCAN": {"space_group": "F-43m (216)", "unstrained_cell_to_which_the_indices_refer": {"a_ang": 4.354, "b_ang": 4.354, "c_ang": 4.354, "alpha": 90.0, "beta": 90.0, "gamma": 90.0}, "bulk_modulus_at_fixed_shape_and_sites_GPa": 228, "unstrained_gap_on_its_own_denser_mesh_eV": 1.73}, "structures_r2SCAN": {"about": "The atoms are those nearest the guest, in Å from it, with z along the fault's normal.", "cell_ang": [[9.236, -5.333, 0.0], [0.0, 10.665, 0.0], [0.0, 0.0, 27.668]], "at_a_height_of_0.32_ang": ["P 0.000 0.000 0.000", "C 1.484 -0.857 -0.611", "C -1.484 -0.857 -0.611", "C 0.000 1.714 -0.611", "C 0.001 0.000 1.826", "Si 3.083 0.017 0.012", "Si -1.527 -2.679 0.012", "Si 1.527 -2.678 0.011", "Si 1.557 2.662 0.012", "Si -3.083 0.017 0.012", "Si -1.557 2.662 0.012", "Si -1.554 -0.897 2.515", "Si 0.001 1.794 2.514", "Si 1.555 -0.897 2.514", "Si -1.531 -0.884 -2.539", "Si 1.531 -0.884 -2.539", "Si 0.000 1.768 -2.540", "C 0.000 0.000 -3.162"], "at_the_reference": ["P 0.000 0.000 0.000", "C 0.000 0.000 1.819", "C 1.486 0.858 -0.606", "C 0.000 -1.716 -0.606", "C -1.486 0.857 -0.606", "Si -1.528 2.678 0.011", "Si 1.528 2.678 0.011", "Si 3.084 -0.016 0.011", "Si -1.556 -2.663 0.011", "Si 1.556 -2.663 0.011", "Si -3.084 -0.016 0.012", "Si -1.554 -0.898 2.510", "Si 1.554 -0.897 2.510", "Si 0.000 1.795 2.510", "Si 1.529 0.882 -2.532", "Si 0.000 -1.766 -2.532", "Si -1.529 0.882 -2.532"]}, "run_times": ["r²SCAN relaxation of the perfect crystal, in VASP (2 atoms): 102 s on 16 vCPUs (AMD EPYC).", "r²SCAN relaxation of a fault, with single points of it and of the perfect crystal, in VASP, 2 runs (22 to 40 atoms): 481 to 1,114 s each on 32 vCPUs (AMD EPYC).", "a search of a guest's sites and forms on the learned potential PET-MAD (264 atoms): 155 s on 16 vCPUs (AMD EPYC).", "r²SCAN runs of the wide cell without a guest, in VASP, 2 runs (264 atoms): 953 to 3,918 s each on 32 vCPUs (Intel Xeon).", "r²SCAN relaxation and single point of a guest at one site, in VASP, 6 runs (264 atoms): 3,460 to 5,888 s each on 32 vCPUs (AMD EPYC, Intel Xeon).", "HSE06 single points on r²SCAN's structures, in VASP, 4 runs (264 atoms): 1,803 to 2,357 s each on 32 vCPUs (AMD EPYC, Intel Xeon).", "PBEsol search for the perfect crystal's volume, in VASP (2 atoms): 15 s on 16 vCPUs (AMD EPYC).", "PBEsol single points on r²SCAN's structures, in VASP, 4 runs (264 atoms): 390 to 549 s each on 32 vCPUs (AMD EPYC, Intel Xeon)."]}